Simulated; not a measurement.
{"property": "local vibrational modes of a defect", "host": "bixbyite In₂O₃", "formula": "In2O3", "defect": "Mg on a site of In paired with N on a site of O", "symbol": "Mg_In–N_O", "charge": "+2", "space_group_of_the_host": "Ia-3", "series": ["Local modes of N on a site of O paired with another defect, in bixbyite In₂O₃", "Local modes of Mg_In–N_O in bixbyite In₂O₃, by charge", "Local modes of Mg_In–N_O(+2) across hosts"], "method": "Every value is calculated by DFT, and not measured, in the plane-wave PAW program VASP 6.6.1, and is in the meta-GGA r²SCAN unless it's under another method's name. The cell has 80 sites, on the lattice of r²SCAN in our DFT code, with one mean-value k-point, a cutoff of 500 eV and the PAW files In_d, Mg, N_GW_new and O_GW_new. Its charge has a uniform background, and its forces no correction for that. Each run began with a rough one in PBEsol, from neutral atoms, whose mismatch in charge can set off a BRMIX warning there. The form and spin that it starts from were the lowest at this charge in HSE06, in a search of many sites, shapes and spins in our DFT code, on an earlier build, in which this charge is stable for some Fermi levels. That leaves out states whose carrier spreads into the host's bands. Such a search misses a lower form in about 4% of cases. r²SCAN relaxed that start, and moved each light atom (N#2 and Mg#1) by ±0.02 Å along three axes. The other force constants began as the perfect supercell's in r²SCAN, with guessed springs for new bonds. Those that a local mode needs were then calculated, by further moves along it, until at least 95% of it lay along calculated moves. That analysis is by our own code. To compare methods, the screened hybrid HSE06 and the GGAs PBEsol and RPBE were each set to relax the defect in that cell, and to move it there along the highest of those modes, up to three (only the highest of a degenerate set), allowing for a small change in their shape. All keep that one lattice. Each method's own would change its values. There is no dispersion term, spin–orbit coupling, temperature or zero-point expansion of the lattice.", "lab_check": "For modes of heavier atoms, r²SCAN passed a check against 45 measured lines in semiconductors, with none in an oxide. It found no mode for one. Its harmonic values of the rest were 2.0% off on average and 9% at worst, and its changes between defects in one host were 8% off, with the right sign in 269 of the 270 that were over 3%. HSE06 was about 2% off, and PBEsol and RPBE 3 to 4% too low. Over both H and heavier atoms, 45 isotope shifts were 4.6% off. Most of the measured lines were read in abstracts, reviews and tables, and no mode in a gap of the host's bands was among them.", "known_error": "In 95 defects in oxides, nitrides and other crystals with wide gaps, a cell of about twice this size changed local modes by 0.5% on average and 2.6% at most, but for one that relaxed otherwise. A 2×2×2 k-mesh changed those of about 120 defects by 0.2% on average and 3% at most. Harder PAW files at 950 eV changed 115 defects' modes by 0.5% on average and 7% at most. Moving every atom changed three defects' by at most 0.2%. A mode near a band's edge can count as local in one cell and not in another, and one can be missed if it's weakly localised, above all in a gap, or if it lies mostly on a displaced neighbour. Under 1,000 cm⁻¹ HSE06's values, which come from its forces, are now and then rough. ", "definitions": "A local mode here lies outside the perfect crystal's phonon bands (over 1% above their top, or in a gap and 2.5% clear of them), and has at least 30% of its kinetic energy on the light atoms and their neighbours. The defect's other atoms may have modes of their own, which are given apart, and only where they were calculated and lie over 2% above the bands. The point group is that of the atoms within about 3 Å of the defect, to 0.05 Å. Modes that it makes degenerate are given as one, at their mean, since the cell's shape and its k-points can split them, and can lower the point group too. Wavenumbers are harmonic unless they're called anharmonic, and are for each element's commonest isotope. Whether a mode shows in infrared absorption or Raman scattering isn't calculated. A light atom's force constants and own wavenumbers are with every other atom held, along its three principal axes, and aren't lines of a spectrum. Its quartiles are those of the wavenumbers among which its kinetic energy along that axis is shared once all atoms move. Inside the host's bands these are rough, since they rest mostly on the perfect crystal's force constants, and are no sharp lines. A small v is a vacancy.", "notes": ["The perfect host's force constants were calculated with the PAW file In_d_GW in place of In_d.", "HSE06 has no value for a mode that may mix strongly with others in that method, or that it found unstable."], "structure_in_r²SCAN": {"shape": "One Mg lies 0.45 Å from a 6-fold site of In, with 5 O at 1.98 to 2.14 Å and 1 N at 2.30 Å. One N lies 0.78 Å from a 4-fold site of O, with 1 O at 1.26 Å, 1 Mg at 2.30 Å and 2 In at 2.51 to 2.55 Å. Those two atoms are 2.30 Å apart. Of the host's other atoms, these have drawn apart: In–O from 2.23 to 3.21 Å.", "point_group": "C1", "atoms_Å": {"Mg#1": "0.000 0.000 0.000", "N#2": "2.181 0.488 -0.548", "O#3": "2.075 -0.362 0.379", "O#4": "-0.672 -1.422 1.209", "O#5": "-0.673 1.430 -1.216", "O#6": "-0.320 1.328 1.547", "O#7": "-0.319 -1.314 -1.560", "In#8": "3.439 -0.028 -2.657", "In#9": "3.465 2.675 -0.254"}, "largest_force_left_eV/Å": 0.005}, "electrons_in_r²SCAN": {"net_spin_μB": 2, "moments_in_the_atoms'_spheres_μB": {"N#2": 0.92, "O#3": 0.48}, "least_gap_within_one_spin_at_the_k_point_eV": 2.13, "energies_of_other_net_spins_above_it_unrelaxed_eV": {"0 μB, with every electron paired (opposed spins weren't tried, and may lie lower)": 1.15, "4 μB": 2.52}}, "top_of_the_host's_phonon_bands_in_r²SCAN": "628 cm⁻¹, from the force constants of a perfect cell of 160 sites. Those lack the long-range field of the longest longitudinal optical waves, which may lie higher, or in a gap. Without that field a gap among the optical bands can also close, and a mode in it then isn't listed.", "local_modes": [{"r²SCAN_wavenumber_cm⁻¹": 1401, "degeneracy": 1, "lies": "123% above the host's phonon bands", "motion": "It mainly stretches O#3–N#2.", "shares_of_its_kinetic_energy": {"N#2": 0.54, "O#3": 0.46}, "moves_for_a_longest_of_1": {"N#2": "0.09 0.67 -0.73", "O#3": "-0.06 -0.58 0.63"}, "changes_of_bonds_with_those_moves": {"N#2–O#3": 1.86, "Mg#1–N#2": 0.42, "N#2–In#8": -0.53, "N#2–In#9": -0.54, "Mg#1–O#3": 0.17}, "direction_of_N#2's_move": "6° from a ⟨110⟩ direction", "isotopes_in_r²SCAN": [{"change": "¹⁵N in place of ¹⁴N at N#2", "wavenumber_cm⁻¹": 1376, "shift_cm⁻¹": -25.4}, {"change": "¹⁸O in place of ¹⁶O at O#3", "wavenumber_cm⁻¹": 1365, "shift_cm⁻¹": -36.1}], "by_method_cm⁻¹": {"r²SCAN": 1401, "HSE06": 1515, "PBEsol": 1386, "RPBE": 1356}, "methods'_range_as_%_of_their_mean": 11.3}, {"r²SCAN_wavenumber_cm⁻¹": 267, "degeneracy": 1, "lies": "in the gap between the host's phonon bands, from 259 to 290 cm⁻¹, but so near them that the longest longitudinal optical waves, which the cell lacks, may reach it", "shares_of_its_kinetic_energy": {"N#2": 0.45, "O#3": 0.1, "O#5": 0.05, "Mg#1": 0.03}, "moves_for_a_longest_of_1": {"Mg#1": "0.15 -0.08 0.08", "N#2": "0.98 0.11 0.18", "O#3": "-0.41 -0.07 -0.13", "O#5": "0.29 -0.06 0.14", "O#6": "-0.04 0.02 0.07", "O#7": "-0.04 0.00 -0.05", "In#8": "-0.05 -0.03 -0.02", "In#9": "-0.05 0.01 0.04"}, "changes_of_bonds_with_those_moves": {"Mg#1–N#2": 0.8, "N#2–In#8": -0.32, "N#2–In#9": -0.61, "Mg#1–O#3": -0.58}, "direction_of_N#2's_move": "12° from a ⟨100⟩ direction", "isotopes_in_r²SCAN": [{"change": "¹⁵N in place of ¹⁴N at N#2", "no_value": "It then mixes with other modes, or no longer counts as local."}, {"change": "²⁶Mg in place of ²⁴Mg at Mg#1", "wavenumber_cm⁻¹": 267, "shift_cm⁻¹": -0.3}], "by_method_cm⁻¹": {"r²SCAN": 267, "PBEsol": 262, "RPBE": 271}, "methods'_range_as_%_of_their_mean": 3.2}], "light_atoms_in_r²SCAN": [{"atom": "N#2", "neighbours_Å": {"O#3": 1.262, "Mg#1": 2.301, "In#8": 2.51, "In#9": 2.553}, "principal_axes": [{"axis": "-0.10 -0.67 0.73", "force_constant_eV/Å²": 55.3, "own_wavenumber_cm⁻¹": 1036, "quartiles_cm⁻¹": [130, 1400, 1400]}, {"axis": "-1.00 0.07 -0.07", "force_constant_eV/Å²": 4.48, "own_wavenumber_cm⁻¹": 295, "quartiles_cm⁻¹": [270, 270, 310]}, {"axis": "0.01 0.74 0.68", "force_constant_eV/Å²": 2.84, "own_wavenumber_cm⁻¹": 235, "quartiles_cm⁻¹": [150, 260, 260]}]}, {"atom": "Mg#1", "neighbours_Å": {"O#4": 1.984, "O#5": 1.994, "O#6": 2.063, "O#7": 2.064, "O#3": 2.141, "N#2": 2.301}, "principal_axes": [{"axis": "-0.02 -0.75 0.67", "force_constant_eV/Å²": 14.8, "own_wavenumber_cm⁻¹": 410, "quartiles_cm⁻¹": [290, 380, 520]}, {"axis": "-1.00 0.06 0.03", "force_constant_eV/Å²": 10.1, "own_wavenumber_cm⁻¹": 338, "quartiles_cm⁻¹": [230, 350, 390]}, {"axis": "0.06 0.66 0.75", "force_constant_eV/Å²": 9.58, "own_wavenumber_cm⁻¹": 330, "quartiles_cm⁻¹": [290, 310, 370]}]}], "bonds_by_method_Å": {"N#2–O#3": {"r²SCAN": 1.262, "HSE06": 1.245, "PBEsol": 1.262, "RPBE": 1.272}, "mean from Mg#1 to O#4, O#5 and O#6": {"r²SCAN": 2.014, "HSE06": 2.017, "PBEsol": 2.018, "RPBE": 2.012}}, "host_crystal": {"primitive_cell_Å": ["5.0785 5.0785 5.0785", "5.0785 -5.0785 -5.0785", "-5.0785 5.0785 -5.0785"], "supercell_matrices": {"80 sites": [[1, 0, 1], [0, 1, 1], [-1, -1, 0]]}}, "run_times": ["r²SCAN relaxation, force constants and local modes, in VASP, in the small cell (80 atoms): 4,812 s on 32 vCPUs (AMD EPYC).", "HSE06 relaxation and displacements, in VASP, in the small cell (80 atoms): 7,096 s on 32 vCPUs (AMD EPYC).", "PBEsol relaxation and displacements, in VASP, in the small cell (80 atoms): 1,185 s on 16 vCPUs (AMD EPYC).", "RPBE relaxation and displacements, in VASP, in the small cell (80 atoms): 675 s on 16 vCPUs (AMD EPYC).", "r²SCAN single point at another spin, in VASP, in the small cell, 2 runs (80 atoms): 286 to 302 s each on 16 vCPUs (AMD EPYC)."]}